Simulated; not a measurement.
{"material": "amorphous Ge₃₁As₈Se₆₁", "family": "chalcogenide glasses", "design": {"Ge": 31, "As": 8, "Sb": 0, "Si": 0, "Ga": 0, "chalcogens": {"Se": 100}}, "nominal_atomic_percent": {"Ge": 31, "As": 8, "Se": 61.0}, "method": "One small cell of this glass, which a learned potential quenched from the melt. r²SCAN-D3 in the DFT code relaxed the atoms without spin, in a cell whose volume the potential had set, and HSE06 was run on the result. A gap lies between a cell's highest filled and lowest empty levels at Γ. The gap without tail states leaves about four orbitals per hundred atoms out of each band. The formation energy is from the elements' crystals, with no correction. The quench is many orders of magnitude faster than any real melt's, and the glass has no hydrogen or pores, so a deposited film may be denser or lighter. This composition may crystallise or unmix when it is really melted. In tests r²SCAN-D3 lowered the potential's resting cells by 20 to 75 meV/atom, so the potential's structures are approximate.", "check_against_measurements": "None of these values has been checked against measurements.", "atoms_in_the_cell": {"As": 6, "Ge": 25, "Se": 49}, "shows_crystalline_order": false, "formation_energy_ev_per_atom": -0.173, "r2scan_gap_ev": 1.113, "r2scan_gap_without_tail_states_ev": 1.764, "hse06_gap_ev": 1.563, "hse06_gap_without_tail_states_ev": 2.317, "relaxation": {"converged": true, "steps": 15, "energy_change_ev": -1.879, "largest_force_left_ev_per_angstrom": 0.062}, "structure_from_the_learned_potential": {"cubic_cell_side_angstrom": 13.48, "positions_angstrom": {"As": [[2.499, 5.877, 6.502], [4.928, 8.724, 1.088], [5.313, 9.835, 7.365], [3.278, 7.572, 12.996], [1.413, 6.483, 10.382], [6.041, 12.478, 9.901]], "Ge": [[13.14, 5.576, 8.863], [0.123, 8.542, 10.964], [8.554, 3.936, 2.399], [10.298, 9.483, 12.002], [9.591, 4.164, 8.887], [1.135, 2.363, 0.365], [3.35, 0.46, 11.612], [2.265, 5.201, 2.275], [2.943, 7.192, 8.576], [12.201, 4.687, 2.109], [7.063, 12.648, 5.747], [12.033, 11.081, 12.874], [0.496, 12.139, 10.029], [3.716, 4.765, 10.7], [3.907, 0.756, 6.655], [3.534, 8.092, 4.247], [1.275, 0.401, 3.88], [7.744, 1.83, 7.801], [9.355, 7.059, 1.382], [10.102, 11.654, 4.848], [6.078, 12.239, 13.445], [10.353, 7.694, 9.318], [13.264, 12.835, 6.369], [8.379, 0.287, 2.269], [11.716, 12.341, 1.527]], "Se": [[4.713, 5.689, 12.782], [7.911, 12.917, 8.235], [1.447, 7.721, 5.339], [3.096, 9.545, 8.261], [4.231, 6.004, 3.294], [1.244, 11.693, 4.874], [0.509, 9.708, 12.998], [9.438, 0.463, 4.444], [9.693, 2.892, 6.888], [8.159, 10.466, 5.369], [11.446, 7.328, 11.52], [8.595, 8.921, 0.074], [11.1, 10.539, 3.019], [7.995, 7.444, 3.309], [4.699, 11.758, 5.917], [7.813, 2.932, 9.897], [6.039, 2.067, 6.173], [11.984, 7.294, 7.646], [0.784, 4.326, 7.195], [5.5, 8.189, 5.628], [5.069, 10.225, 12.681], [4.422, 0.443, 0.264], [8.738, 5.048, 0.316], [12.876, 1.292, 5.046], [9.498, 9.863, 9.769], [1.382, 6.864, 0.86], [0.513, 4.433, 3.658], [5.022, 6.346, 9.28], [2.596, 11.763, 11.078], [3.303, 1.495, 4.321], [3.135, 3.253, 1.235], [12.706, 3.739, 13.47], [6.968, 2.186, 2.053], [11.342, 11.578, 6.902], [7.608, 12.801, 11.708], [7.622, 5.292, 4.141], [12.194, 12.921, 11.374], [10.663, 3.3, 3.285], [7.033, 11.815, 2.127], [4.906, 1.129, 9.924], [3.405, 9.827, 2.608], [10.036, 0.323, 0.587], [0.76, 0.191, 1.489], [0.856, 0.275, 8.317], [11.683, 4.055, 10.035], [13.289, 10.028, 9.132], [1.571, 2.031, 11.511], [8.528, 6.306, 8.803], [11.666, 7.037, 1.967]]}}, "structure_relaxed_by_dft": {"cubic_cell_side_angstrom": 13.48, "positions_angstrom": {"As": [[2.478, 5.975, 6.561], [5.145, 8.671, 1.148], [5.029, 9.773, 7.465], [3.822, 7.421, 12.867], [1.155, 6.446, 10.391], [6.139, 12.418, 9.846]], "Ge": [[12.901, 5.722, 8.766], [13.436, 8.479, 11.008], [8.893, 3.89, 2.504], [10.186, 9.587, 12.027], [9.294, 4.328, 8.917], [1.351, 2.444, 0.315], [3.338, 0.281, 11.642], [2.53, 5.185, 2.102], [2.708, 7.312, 8.655], [12.369, 4.628, 1.995], [6.871, 12.57, 5.595], [11.928, 11.112, 13.063], [0.428, 12.025, 10.146], [4.708, 4.799, 10.647], [3.656, 0.825, 6.597], [3.583, 7.99, 4.172], [1.414, 0.444, 3.778], [7.268, 2.119, 7.906], [9.467, 7.049, 1.333], [9.982, 11.385, 4.83], [6.18, 12.203, 13.456], [10.144, 7.866, 9.277], [13.265, 12.765, 6.241], [8.49, 0.264, 2.302], [11.659, 12.227, 1.874]], "Se": [[5.454, 5.688, 12.815], [7.728, 13.222, 8.171], [1.472, 7.693, 5.176], [2.725, 9.641, 8.143], [4.435, 5.938, 3.265], [1.053, 11.671, 4.55], [0.257, 9.514, 13.084], [9.68, 0.218, 4.373], [9.222, 3.062, 6.904], [8.026, 10.406, 5.699], [11.24, 7.418, 11.435], [8.471, 8.723, 13.422], [10.583, 10.231, 2.908], [7.964, 7.401, 3.122], [4.585, 11.693, 6.023], [7.517, 3.166, 10.068], [5.541, 2.516, 6.415], [11.69, 7.384, 7.544], [0.675, 4.524, 7.158], [5.307, 8.02, 5.816], [5.167, 10.184, 12.747], [4.482, 0.366, 0.232], [8.935, 4.94, 0.391], [13.315, 1.452, 5.272], [9.293, 9.996, 9.799], [1.816, 6.793, 0.569], [0.727, 4.449, 3.481], [4.867, 6.999, 9.567], [2.451, 11.601, 11.355], [3.61, 1.183, 4.117], [3.425, 3.32, 1.012], [12.996, 3.884, 13.308], [7.194, 2.241, 2.425], [11.304, 11.598, 6.826], [7.713, 12.822, 11.713], [8.509, 5.454, 4.288], [12.174, 12.899, 11.479], [11.017, 2.997, 3.05], [6.896, 11.973, 2.235], [4.748, 0.901, 9.814], [3.447, 9.698, 2.538], [9.954, 0.11, 0.523], [0.68, 0.465, 1.477], [0.82, 13.465, 8.303], [11.453, 4.154, 9.912], [13.168, 9.961, 9.204], [1.705, 1.965, 11.47], [8.294, 6.48, 9.003], [11.756, 6.947, 2.029]]}}, "run_times": ["a learned potential's quench at 0.5 K/ps in LAMMPS, 4 melts to a run, 4 runs (400 atoms): 6,482 to 6,546 s each on 4 vCPUs (AMD EPYC).", "a learned potential's quench of 6 small cells in LAMMPS (80 atoms): 233 s on 4 vCPUs (AMD EPYC).", "r²SCAN-D3 relaxation, 6 runs (77 to 83 atoms): 171 to 330 s each on 16 vCPUs (AMD EPYC).", "r²SCAN-D3 single point, 6 runs (77 to 83 atoms): 14 to 18 s each on 16 vCPUs (AMD EPYC, Intel Xeon).", "HSE06 single point, 6 runs (77 to 83 atoms): 31 to 49 s each on 16 vCPUs (AMD EPYC, Intel Xeon)."]}